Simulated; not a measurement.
{"formula": "Ca6Co(CN2)2N3", "space_group": "P2_12_12", "property": "Bader charges", "method": {"name": "r²SCAN, with Bader's analysis of the density", "program": "our DFT code", "known_error": "In our tests on over 100 crystals, our DFT code's and VASP's mean charges of an element differed by 0.01 e in the median, and by about 0.3 e at most, in perchlorates, where our DFT code's match a calculation with all the electrons."}, "notes": ["Sites are numbered by element in the order of the structure's list, and are given only where an element's atoms differ by 0.05 e or more.", "A Bader charge is not an oxidation state: in a salt it's usually smaller, and in an alloy it also counts how the atoms share the space.", "Our own script averages the atoms' charges, and gives any maximum of the density on a bond between two like atoms of a non-metal or metalloid to those atoms.", "The remaining notes are on the crystal's structure and ground state.", "r²SCAN can choose the wrong magnetic order, or give one to a crystal that really has none."], "caution": "The crystal's structure or ground state is in some doubt; see the notes after the results.", "structure": {"cell": {"a": 9.373, "b": 13.94, "c": 3.589}, "sites": [["Ca", "4c", 0.0643, 0.3898, 0.4115], ["Ca", "4c", 0.1018, 0.8379, 0.0421], ["Ca", "4c", 0.2389, 0.5513, 0.9114], ["Co", "2a", 0, 0, 0.5593], ["C", "4c", 0.2112, 0.2175, 0.7186], ["N", "2b", 0, 0.5, 0.9116], ["N", "4c", 0.1136, 0.2571, 0.8879], ["N", "4c", 0.1725, 0.9408, 0.562], ["N", "4c", 0.1817, 0.6822, 0.4247]], "relaxed_in": "r²SCAN", "starting_structure": "a guess, made by putting other elements into another crystal's structure, and relaxing or resizing it with learned potentials"}, "values": {"mean_charges_e": {"Ca": 1.47, "Co": 0.1, "C": 1.6, "N": -1.73}, "charges_of_unlike_sites_e": {"N1": -2.0, "N2": -1.63, "N3": -1.79, "N4": -1.64}, "mean_basin_volumes_Å3": {"Ca": 12.8, "Co": 20.6, "C": 6.0, "N": 17.8}}, "ground_state": {"method": "r²SCAN", "program": "our DFT code", "energy_above_hull_meV_per_atom": 0, "magnetic_order": "antiferromagnetic"}, "notes_on_the_results": {"notes": ["The remaining notes are on the crystal's structure and ground state.", "Without a U, the gap in r²SCAN of a compound with moments on an open d shell can be several times too narrow."]}, "run_times": {"this_property": ["Our DFT code, r²SCAN single point with Bader charges (64 atoms, 48 k-points, spin-polarised): 3.2 min on 16 vCPUs (AMD EPYC)."]}}